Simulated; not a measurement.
{"formula": "Sr3Ag4Sn4", "space_group": "Immm", "property": "plasma frequency and Fermi velocity", "method": {"name": "r²SCAN", "program": "The DFT code and BoltzTraP2 26.3.1", "known_error": "In our tests on 28 metals, its plasma frequencies missed the measured ones by 13% in the median and were mostly too high, most of all in the magnets Fe and FeSn, at 1.7 and 2.6 times the measured."}, "notes": ["BoltzTraP2 interpolated the bands from 850 irreducible k-points. The sums over the Fermi surface are at 300 K, without spin–orbit coupling. The plasma frequency is Drude's, unscreened. All electrons are taken to have one mean free path λ, which isn't calculated. Correlations that make electrons heavier are left out."], "structure": {"cell": {"a": 4.624, "b": 4.773, "c": 27.667}, "sites": [["Sr", "2a", 0, 0, 0], ["Sr", "4j", 0.5, 0, 0.3485], ["Ag", "4i", 0, 0, 0.2514], ["Ag", "4j", 0.5, 0, 0.097], ["Sn", "4i", 0, 0, 0.4492], ["Sn", "4j", 0.5, 0, 0.1952]], "relaxed_in": "r²SCAN", "starting_structure": "a guess, made by putting other elements into a known structure and scaling its cell"}, "values": {"plasma_frequency_eV": 3.94, "rms_fermi_velocity_1e5_m_per_s": 6.51, "resistivity_times_mean_free_path_1e-16_ohm_m2": 21.2, "lowest_plasma_frequency_eV": 3.44, "highest_plasma_frequency_eV": 4.26, "resistivity_times_mean_free_path_along_best_axis_1e-16_ohm_m2": 18.2, "resistivity_times_mean_free_path_along_worst_axis_1e-16_ohm_m2": 30.0}, "ground_state": {"method": "r²SCAN", "program": "dft", "energy_above_hull_meV_per_atom": 30, "magnetic_order": "none"}, "notes_on_the_results": {"notes": ["The plasma frequency is 4.26 eV along b, 4.06 along a and 3.44 along c, with a root mean square of 3.94. On their own k-mesh, these sums have 0.39 states per eV and atom at the Fermi level.", "The resistivity times λ is 18.2 × 10⁻¹⁶ Ω m² along b, 18.8 along a and 30.0 along c, with a harmonic mean of 21.2."]}, "run_times": {"this_property": ["r²SCAN single point with band energies, 7 runs (11 atoms, 144 k-points): from 22 s (bands at 57 k-points) to 65 s (bands at 850 k-points) on 16 vCPUs, summing to 4.8 min.", "BoltzTraP2, band interpolation and Boltzmann transport, 4 runs (11 atoms, 8 bands): from 5 s (57 irreducible k-points) to 10 s (850 irreducible k-points) on 4 vCPUs (AMD EPYC), summing to 30 s.", "Together these used 79 vCPU-minutes."]}}